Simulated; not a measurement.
{"property": "energy of slip along a plane", "host": "ZnS", "host_structure": "zinc-blende", "slip": "slip by 1/2[1 -1 0] on (1 1 1), in the shuffle set", "condition": "+3% of normal strain", "series": ["The slip by 1/2[1 -1 0] on (1 1 1), in the shuffle set in zinc-blende ZnS, by normal strain"], "definition": "It's the generalised stacking-fault energy: the excess over the perfect crystal, for each unit of area, as the crystal above a plane slips on that below. Its highest value is the unstable fault energy, and isn't a dislocation's Peierls barrier. On the straight path the atoms and the cell relax only along the normal. Its second half mirrors its first. On the free path they also relax sideways, at right angles to the vector. No atom relaxes along the vector, and the plane keeps its smallest cell, so a lower route may exist. The strain lies along the normal, with the plane's lattice held. Every functional's energy is at r²SCAN's constant normal stress, and counts the work done against that, which is most of the strain's effect, so their agreement on it says little.", "method": "r²SCAN, with plane waves and PAW, in a leaning periodic cell of 14 atoms with no vacuum, and one slip plane in its 22 Å. The learned potential PET-MAD mapped 143 shifts, up to 1.3 Å to either side of the straight path, in the unstrained neutral crystal. Its lowest route gave the free path's starts. The plane waves faded out smoothly about a cutoff of 360 eV, with Gaussian smearing of 0.05 eV, and energies are taken to zero width. It was relaxed on 7×7×1 k-points, and its energy is on 12×12×1. The DFT code's search for lower electronic states ran on each final structure, and included magnetic ones. HSE06, PBEsol and LDA repeated the highest points as single points on r²SCAN's structures, at 300, 300 and 300 eV. The structures were scaled by 0.994 for PBEsol and 0.983 for LDA, which brings the pure host to that functional's own volume. HSE06 took the coarser mesh, and its energies add r²SCAN's change from that to the finer one. There is no spin–orbit coupling, and no vibration or temperature. Neighbours are listed out to 2.85 Å, or to 1.22 times the nearest one's distance if that is more.", "known_errors": "The energy of slip hasn't been checked against measurements. Cells half as long again moved six curves' tops by 0.3% on average. A search on a wider grid, with about four times the points, found no lower unbroken path for any of 20 curves drawn at random. The effect of strain or of carriers hasn't been checked against measurements.", "geometry_r2SCAN": {"vector_in_the_printed_cells_ang": [1.906, -3.301, 0.0], "its_length_ang": 3.812, "gap_between_the_atomic_planes_ang": 2.375}, "straight_path": {"highest_energy_mJ_per_m2": {"r2SCAN": 960, "HSE06": 937, "PBEsol": 928, "LDA": 993}, "agreement": "The methods agree on the sign. They span 65, or 7% of their mean size.", "its_share_of_the_vector": 0.5, "steepest_slope_r2SCAN_GPa": 8.37, "curve_r2SCAN": {"share_of_the_vector": [0.071, 0.143, 0.214, 0.286, 0.357, 0.429, 0.5], "energy_mJ_per_m2": [32.4, 129, 289, 498, 721, 895, 960], "restoring_stress_GPa": [2.38, 4.74, 6.89, 8.26, 7.73, 4.66, 0.0], "expansion_along_the_normal_ang": [0.0, -0.01, -0.01, 0.0, 0.03, 0.07, 0.09], "gap_on_the_mesh_eV": [2.89, 2.85, 2.77, 2.65, 2.45, 2.23, 2.13], "shortest_distance_across_the_plane_ang": ["Zn–S 2.38", "Zn–S 2.41", "Zn–S 2.46", "Zn–S 2.55", "Zn–S 2.69", "Zn–S 2.87", "Zn–S 3.05"]}, "at_the_highest_point_r2SCAN": {"on_the_coarser_mesh_mJ_per_m2": 962, "nearest_inequivalent_atoms": [{"element": "Zn", "height_ang": -4.43, "neighbours_ang": "3 S at 2.348, 1 S at 2.394", "bader_charge_e": 0.97}, {"element": "S", "height_ang": -2.03, "neighbours_ang": "3 Zn at 2.355, 1 Zn at 2.394", "bader_charge_e": -0.94}, {"element": "Zn", "height_ang": -1.19, "neighbours_ang": "3 S at 2.355", "bader_charge_e": 1.01}, {"element": "S", "height_ang": 1.19, "neighbours_ang": "3 Zn at 2.371", "bader_charge_e": -1.02}, {"element": "Zn", "height_ang": 2.07, "neighbours_ang": "3 S at 2.371, 1 S at 2.385", "bader_charge_e": 0.96}, {"element": "S", "height_ang": 4.46, "neighbours_ang": "3 Zn at 2.346, 1 Zn at 2.385", "bader_charge_e": -0.97}], "cell_ang": [[3.812, 0.0, 0.0], [1.906, 3.301, 0.0], [-0.953, -0.55, 22.53]], "atoms_ang": ["S 0.000 0.000 1.145", "Zn 1.906 1.100 1.961", "S 1.906 1.100 4.353", "Zn 3.812 2.201 5.170", "S 3.812 2.201 7.565", "Zn 0.000 0.000 8.402", "S 2.859 1.650 10.789", "Zn 4.764 2.751 11.670", "S 4.764 2.751 14.055", "Zn 0.953 0.550 14.868", "S 0.953 0.550 17.261", "Zn 2.859 1.650 18.076", "S 2.859 1.650 20.468", "Zn 4.764 2.751 21.283"]}}, "free_path": {"highest_energy_mJ_per_m2": {"r2SCAN": 877, "HSE06": 866, "PBEsol": 855, "LDA": 912}, "agreement": "The methods agree on the sign. They span 57, or 6% of their mean size.", "its_share_of_the_vector": 0.5, "curve_r2SCAN": {"share_of_the_vector": [0.071, 0.143, 0.214, 0.286, 0.357, 0.429, 0.5, 0.571, 0.643, 0.714, 0.786, 0.857, 0.929], "energy_mJ_per_m2": [32.3, 128, 282, 477, 677, 825, 877, 825, 677, 477, 282, 128, 32.3], "restoring_stress_GPa": [2.37, 4.64, 6.57, 7.57, 6.75, 3.83, 0.0, -3.84, -6.75, -7.57, -6.57, -4.64, -2.37], "expansion_along_the_normal_ang": [0.0, -0.01, -0.02, -0.02, -0.02, -0.01, -0.01, -0.01, -0.02, -0.02, -0.02, -0.01, 0.0], "move_to_the_side_ang": [-0.01, -0.05, -0.12, -0.22, -0.36, -0.5, -0.57, -0.5, -0.36, -0.22, -0.12, -0.05, -0.01], "gap_on_the_mesh_eV": [2.89, 2.85, 2.78, 2.68, 2.55, 2.42, 2.37, 2.42, 2.55, 2.68, 2.78, 2.85, 2.89], "shortest_distance_across_the_plane_ang": ["Zn–S 2.38", "Zn–S 2.41", "Zn–S 2.46", "Zn–S 2.54", "Zn–S 2.67", "Zn–S 2.84", "Zn–S 3.02", "Zn–S 2.84", "Zn–S 2.67", "Zn–S 2.54", "Zn–S 2.46", "Zn–S 2.41", "Zn–S 2.38"]}, "at_the_highest_point_r2SCAN": {"on_the_coarser_mesh_mJ_per_m2": 879, "nearest_inequivalent_atoms": [{"element": "Zn", "height_ang": -4.36, "neighbours_ang": "3 S at 2.348, 1 S at 2.391", "bader_charge_e": 0.97}, {"element": "S", "height_ang": -1.97, "neighbours_ang": "1 Zn at 2.321, 2 Zn at 2.364, 1 Zn at 2.391", "bader_charge_e": -0.95}, {"element": "Zn", "height_ang": -1.15, "neighbours_ang": "1 S at 2.321, 2 S at 2.364", "bader_charge_e": 1.01}, {"element": "S", "height_ang": 1.15, "neighbours_ang": "1 Zn at 2.346, 2 Zn at 2.389", "bader_charge_e": -1.03}, {"element": "Zn", "height_ang": 2.04, "neighbours_ang": "1 S at 2.346, 1 S at 2.383, 2 S at 2.389", "bader_charge_e": 0.96}, {"element": "S", "height_ang": 4.42, "neighbours_ang": "3 Zn at 2.347, 1 Zn at 2.383", "bader_charge_e": -0.97}], "cell_ang": [[3.812, 0.0, 0.0], [1.906, 3.301, 0.0], [-1.447, -0.836, 22.428]], "atoms_ang": ["S 0.026 0.015 1.202", "Zn 1.932 1.115 2.019", "S 1.934 1.117 4.409", "Zn 3.842 2.218 5.228", "S 3.795 2.191 7.619", "Zn -0.043 -0.025 8.442", "S 2.382 1.375 10.735", "Zn 4.262 2.460 11.627", "S 4.298 2.481 14.010", "Zn 0.486 0.281 14.824", "S 0.486 0.280 17.215", "Zn 2.391 1.381 18.032", "S 2.391 1.380 20.423", "Zn 4.297 2.481 21.240"]}}, "perfect_crystal_r2SCAN": {"space_group": "F-43m (216)", "unstrained_cell_to_which_the_indices_refer": {"a_ang": 5.39, "b_ang": 5.39, "c_ang": 5.39, "alpha": 90.0, "beta": 90.0, "gamma": 90.0}, "bulk_modulus_at_fixed_shape_and_sites_GPa": 79, "unstrained_gap_eV": 2.71, "stress_xx_yy_zz_GPa_tension_positive": [1.2, 1.2, 4.1], "atoms": [{"element": "S", "neighbours_ang": "3 Zn at 2.352, 1 Zn at 2.375", "bader_charge_e": -0.97}, {"element": "Zn", "neighbours_ang": "3 S at 2.352, 1 S at 2.375", "bader_charge_e": 0.97}]}, "run_times": ["r²SCAN relaxation of the perfect crystal, in the DFT code (2 atoms): 7 s on 8 vCPUs (AMD EPYC).", "a search of paths of slip on the learned potential PET-MAD (8 atoms): 25 s on 16 vCPUs (AMD EPYC).", "r²SCAN single points of the perfect crystal, in the DFT code (14 atoms): 44 s on 8 vCPUs (Intel Xeon).", "r²SCAN relaxations and single points along a slip, in the DFT code, 3 runs (14 atoms): 30 to 550 s each on 16 vCPUs (Intel Xeon, Intel Xeon 6975P-C).", "HSE06 single points on r²SCAN's structures, in the DFT code (14 atoms): 247 s on 16 vCPUs (Intel Xeon).", "PBEsol search for the perfect crystal's volume, in the DFT code (2 atoms): 4 s on 8 vCPUs (AMD EPYC).", "PBEsol single points on r²SCAN's structures, in the DFT code (14 atoms): 42 s on 16 vCPUs (Intel Xeon).", "LDA search for the perfect crystal's volume, in the DFT code (2 atoms): 4 s on 8 vCPUs (AMD EPYC).", "LDA single points on r²SCAN's structures, in the DFT code (14 atoms): 18 s on 16 vCPUs (AMD EPYC)."]}